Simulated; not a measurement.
{"property": "cleavage with guests", "host": "TiN", "host_structure": "rock-salt", "plane": "(1 0 0)", "guest": "Pd on Ti sites", "coverage": "2.79 per nm², which is 1 in 4 of the plane's own cells", "series": ["The cleavage of rock-salt TiN on (1 0 0), with guests on Ti sites, 1 in 4 cells", "The cleavage of rock-salt TiN on (1 0 0), with Pd on Ti sites"], "definition": "The guests lie in an ordered sheet at the cut. The work of separation is the energy to part the crystal at a cut, per unit area, and so is the sum of the two new faces' energies. The rigid one moves the two sides apart with no atom relaxed, and the traction is its slope with the opening. The relaxed work's change for each guest is the guest's energy on the new face less that in the crystal, which is the segregation energy in Rice and Wang's theory of embrittlement. A negative one weakens the crystal. The number of guests is fixed, as in a fast fracture, and every cell is neutral. The relaxed work takes them from their lowest form in the crystal to their lowest on a face, and the rigid one parts the crystal as it has relaxed around them. The rigid values are those of one cut. The cut one layer further along, or one that leaves the guests on the other half, can be weaker. Other defects of the same atoms in the crystal, such as an interstitial guest beside a vacancy, weren't searched, and may be lower. The z axis is the plane's normal, so a slab's upper face is (1 0 0).", "method": "r²SCAN in VASP 6.6.1 (a patched build), on 48 sites that are 12.7 Å thick, in a cell of 5.98 × 5.98 Å, with about 12.5 Å of vacuum once they're apart. The learned potential PET-MAD ranked the plane's cuts, of which r²SCAN's lowest was taken, and searched the clean faces for a reconstruction in this cell. It then relaxed the guest from the faces' outermost Ti sites, and from each sort of Ti site in the crystal, in 22 relaxations. r²SCAN relaxed the lowest forms, and every value and structure here is DFT's. In the crystal the plane's lattice and the cell's lean were held, and its height relaxed on the coarser mesh, so the traction at no opening isn't quite zero. Moments were tried with the guest in the crystal and on a face. In the guest's relaxations, the host's own atoms were given moments only on a face whose clean form has some. Proposed forms in which a layer peels off were left out, since in a metastable crystal they begin another phase. So were clean faces on which the search's heat or hard shakes had put an atom on another element's site, or sunk one metal below another, which takes diffusion. The slab's middle, with 16 of its atoms, was held as in the crystal. The rest was relaxed on 16 k-points, and the energy is on 49 k-points, with Methfessel–Paxton smearing of 0.2 eV and, where its faces differ, a dipole correction. A relaxation had that only if the slab has a gap and its two vacuum levels differ by over 1 eV. The closed cell has the same points in the plane, and its cut was opened by lengthening its third vector, with fewer points along that as it opens, which can move the curve's tail by up to 3% of the work. All values are from plane waves to 600 eV and the PAW datasets Ti_sv_GW, N_GW_new and Pd_sv_GW. Stresses were corrected for the basis's Pulay stress. Moments, parallel on each face, were tried on any d elements among the atoms that lose bonds, and then also on any C or N that loses about three or more. A magnetic state is given if it's over 4 meV lower, so where moments are just setting in, a traction can be too high by a few per cent of the peak. PBEsol, RPBE and r²SCAN+rVV10 repeated the key energies, and the traction at r²SCAN's peak, as single points on its structures, strained to their own lattices, but for r²SCAN+rVV10, which is on r²SCAN's. The other functionals had the starting moments of r²SCAN's magnetic states, and tried no others. Bader's charges are from critic2. Neighbours are listed out to 2.58 Å, or to 1.22 times the nearest one's distance if that is more, and gaps are those on the k-mesh. There is no spin–orbit coupling, zero-point motion or temperature.", "known_errors": "Values of this sort haven't been checked against measurements. In a few tests, a finer k-mesh, a thicker slab or single points in a second code, our DFT code, moved a guest's change in the relaxed work by about 0.01 eV, or under 1% of its cell's work. A harder search of 9 random cases moved none by over 0.01 eV. Those forms are included, but a face, or a guest on a site, may have a lower one too. The changes in the rigid work and the traction depend far more on the guest's form, and on how it lies to the cut: with N in AlN, two equally low forms give the first as 0.0 and −1.0 eV. ", "change_in_the_relaxed_work_eV_per_guest": {"r2SCAN": -1.56, "PBEsol": -1.54, "RPBE": -1.48, "r2SCAN+rVV10": -1.56}, "agreement_on_that_change": "The methods agree on the sign. They span 0.08 eV, or 5% of their mean size.", "change_in_the_relaxed_work_percent": {"r2SCAN": -23.6, "PBEsol": -23.4, "RPBE": -31.7, "r2SCAN+rVV10": -19.5}, "change_in_the_rigid_work_eV_per_guest": {"r2SCAN": -1.57, "PBEsol": -1.47, "RPBE": -1.51, "r2SCAN+rVV10": -1.54}, "change_in_the_peak_traction_percent": {"r2SCAN": -24.8, "PBEsol": -23.3, "RPBE": -27.8, "r2SCAN+rVV10": -23.3}, "agreement_on_the_traction's_change": "The methods agree on the sign. They span 4.5 percentage points, or 18% of their mean size.", "relaxed_work_of_separation_J_per_m2": {"with_guests": {"r2SCAN": 2.26, "PBEsol": 2.28, "RPBE": 1.397, "r2SCAN+rVV10": 2.88}, "clean": {"r2SCAN": 2.96, "PBEsol": 2.98, "RPBE": 2.04, "r2SCAN+rVV10": 3.58}}, "peak_traction_GPa": {"with_guests": {"r2SCAN": 24.1, "PBEsol": 25.7, "RPBE": 19.4, "r2SCAN+rVV10": 26.1}, "clean": {"r2SCAN": 32.0, "PBEsol": 33.5, "RPBE": 26.9, "r2SCAN+rVV10": 34.0}}, "cut": {"bonds_broken_in_the_cell": "8 Ti–N of 2.12 Å", "outermost_atoms": "4 Ti + 4 N on both faces", "gap_between_its_atomic_planes_ang": 2.12}, "perfect_crystal_r2SCAN": {"space_group": "Fm-3m (225)", "conventional_cell_to_which_the_indices_refer": {"a_ang": 4.231}, "atoms": [{"element": "Ti", "neighbours_ang": "6 N at 2.116", "bader_charge_e": 1.83}, {"element": "N", "neighbours_ang": "6 Ti at 2.116", "bader_charge_e": -1.83}]}, "guest_in_the_crystal_r2SCAN": {"distance_from_the_cut's_middle_ang": 0.65, "neighbours_ang": "1 N at 1.998, 1 N at 2.267, 2 N at 2.286, 1 N at 2.305", "bader_charge_e": 0.32, "expansion_along_the_normal_on_the_coarser_mesh_ang": 0.15, "that_on_the_finer_mesh_estimated_from_its_remaining_stress_ang": 0.12, "starts_on_the_coarser_mesh": [{"start": "one of the search's", "energy_eV": 0.25, "distance_from_the_cut's_middle_ang": 1.07, "neighbours_ang": "4 N at 2.235, 2 N at 2.327"}, {"start": "Pt's lowest form", "ended": "as the one given"}, {"start": "Ni's lowest form", "energy_eV": 0.0}], "structure": {"cell_ang": [[5.984, 0.0, 0.0], [0.0, 5.984, 0.0], [0.0, 0.0, 12.84]], "atoms_ang": ["Ti 3.005 2.979 1.099", "N -1.497 1.470 1.032", "Ti 4.487 4.462 3.332", "N 0.005 2.961 3.213", "Ti 5.989 5.963 5.342", "N 1.496 4.461 5.365", "Ti 7.479 7.454 7.443", "N 2.988 5.961 7.479", "Ti 8.991 8.965 9.632", "N 4.488 7.454 9.625", "N 6.068 8.865 11.706", "Ti 3.003 5.947 1.103", "N -1.494 4.460 1.330", "Ti 4.488 7.454 3.180", "N 0.005 5.963 3.213", "Ti 5.989 8.944 5.343", "N 1.496 7.454 5.358", "Ti 7.480 10.446 7.544", "N 2.988 8.946 7.479", "Ti 8.991 11.927 9.631", "N 4.488 10.445 9.489", "Ti 10.467 13.437 11.698", "N 6.072 12.025 11.705", "Ti 5.968 2.981 1.094", "N 1.495 1.471 1.078", "Ti 7.480 4.462 3.180", "N 2.986 2.961 3.213", "Ti 8.971 5.963 5.341", "N 4.488 4.461 5.359", "Ti 10.471 7.453 7.544", "N 5.987 5.961 7.479", "Ti 11.952 8.966 9.633", "N 7.479 7.454 9.593", "Ti 13.464 10.450 11.698", "N 8.892 8.861 11.705", "Ti 5.970 5.945 1.099", "N 1.495 4.462 1.032", "Ti 7.479 7.454 3.278", "N 2.987 5.963 3.213", "Ti 8.971 8.944 5.342", "N 4.488 7.454 5.365", "Ti 10.472 10.446 7.418", "N 5.987 8.946 7.480", "Ti 11.952 11.926 9.632", "N 7.480 10.446 9.625", "Ti 13.462 13.440 11.815", "N 8.888 12.030 11.705", "Pd 10.457 10.461 12.172"]}}, "guest_on_a_face_r2SCAN": {"face": "upper", "height_over_the_host's_outermost_atom_ang": 0.43, "neighbours_ang": "4 N at 2.231, 1 N at 2.676", "bader_charge_e": 0.48, "work_function_eV": {"upper_face": 3.47, "lower_face": 2.76}, "starts_on_the_coarser_mesh": [{"start": "one of the search's", "ended": "as the one given"}], "structure": {"cell_ang": [[5.984, 0.0, 0.0], [0.0, 5.984, 0.0], [0.0, 0.0, 23.1]], "atoms_ang": ["Ti 2.991 2.991 6.370", "N -1.496 1.495 6.196", "Ti 4.488 4.488 8.400", "N 0.001 2.991 8.355", "Ti 5.985 5.984 10.481", "N 1.496 4.488 10.481", "Ti 7.481 7.480 12.597", "N 2.992 5.984 12.597", "Ti 9.001 9.001 14.723", "N 4.488 7.480 14.736", "N 6.037 8.923 16.849", "Ti 2.991 5.985 6.370", "N -1.496 4.488 6.214", "Ti 4.488 7.480 8.369", "N 0.001 5.984 8.355", "Ti 5.985 8.976 10.481", "N 1.496 7.480 10.481", "Ti 7.481 10.472 12.597", "N 2.992 8.976 12.597", "Ti 9.001 11.943 14.723", "N 4.488 10.472 14.601", "Ti 10.473 13.464 16.717", "N 6.037 12.020 16.849", "Ti 5.986 2.991 6.370", "N 1.496 1.495 6.210", "Ti 7.481 4.488 8.369", "N 2.992 2.991 8.355", "Ti 8.977 5.984 10.481", "N 4.488 4.488 10.481", "Ti 10.473 7.480 12.597", "N 5.985 5.984 12.597", "Ti 11.944 9.001 14.723", "N 7.481 7.480 14.749", "Ti 13.465 10.472 16.717", "N 8.924 8.923 16.849", "Ti 5.986 5.985 6.370", "N 1.496 4.488 6.196", "Ti 7.481 7.480 8.396", "N 2.992 5.984 8.355", "Ti 8.977 8.976 10.481", "N 4.488 7.480 10.481", "Ti 10.473 10.472 12.597", "N 5.985 8.976 12.597", "Ti 11.944 11.943 14.723", "N 7.481 10.472 14.736", "Ti 13.465 13.464 16.747", "N 8.924 12.020 16.849", "Pd 10.473 10.472 17.277"]}}, "clean_slab_r2SCAN": {"work_function_eV": 2.76, "largest_move_from_the_crystal's_sites_ang": 0.13}, "rigid_opening_with_guests_r2SCAN": {"columns": ["opening_ang", "energy_J_per_m2", "traction_GPa"], "rows": ["0 | 0.0 | 0.23", "0.25 | 0.367 | 22.6", "0.37 | 0.652 | 24.1", "0.45 | 0.843 | 23.7", "0.65 | 1.285 | 20.1", "0.9 | 1.727 | 14.8", "1.4 | 2.276 | 7.51", "2.2 | 2.661 | 2.78", "apart | 2.941 | –"]}, "rigid_opening_clean_r2SCAN": {"columns": ["opening_ang", "energy_J_per_m2", "traction_GPa"], "rows": ["0 | 0.0 | -0.44", "0.25 | 0.461 | 29.4", "0.38 | 0.867 | 32.0", "0.45 | 1.091 | 31.7", "0.65 | 1.693 | 27.5", "0.9 | 2.293 | 19.7", "1.4 | 2.967 | 8.1", "2.2 | 3.341 | 2.48", "apart | 3.642 | –"]}, "run_times": ["r²SCAN relaxation of the crystal, in VASP (2 atoms): 165 s on 16 vCPUs (AMD EPYC).", "a search of cuts and their faces on the learned potential PET-MAD (12 atoms): 107 s on 16 vCPUs (AMD EPYC).", "r²SCAN relaxation of a slab, in VASP (12 atoms): 545 s on 16 vCPUs (AMD EPYC).", "r²SCAN trial of moments, in VASP (12 atoms): 229 s on 16 vCPUs (AMD EPYC).", "r²SCAN relaxation of a slab, from a shake, in VASP (12 atoms): 554 s on 16 vCPUs (AMD EPYC).", "a search of faces in a wider cell on the learned potential PET-MAD (48 atoms): 321 s on 16 vCPUs (Intel Xeon).", "r²SCAN relaxation of a slab, in VASP, 2 runs (48 atoms): 872 to 3,466 s each on 32 vCPUs (AMD EPYC, Intel Xeon).", "r²SCAN trial of moments, in VASP, 3 runs (48 atoms): 2,317 to 2,913 s each on 32 vCPUs (AMD EPYC, Intel Xeon).", "r²SCAN relaxation of a slab, from a shake, in VASP (48 atoms): 5,704 s on 32 vCPUs (AMD EPYC).", "a search of a guest's sites on the learned potential PET-MAD (48 atoms): 104 s on 16 vCPUs (AMD EPYC).", "r²SCAN single point of the closed cell, in VASP, 3 runs (48 atoms): 550 to 2,324 s each on 32 vCPUs (AMD EPYC, Intel Xeon).", "r²SCAN single point of a slab, in VASP, 4 runs (48 atoms): 1,246 to 7,840 s each on 32 vCPUs (AMD EPYC, Intel Xeon).", "r²SCAN single point of a partly opened cut, in VASP, 14 runs (48 atoms): 1,001 to 2,822 s each on 32 vCPUs (AMD EPYC, Intel Xeon).", "PBEsol relaxation of the crystal, in VASP (2 atoms): 27 s on 16 vCPUs (AMD EPYC).", "PBEsol single point of the closed cell, in VASP, 2 runs (48 atoms): 704 to 1,612 s each on 32 vCPUs (AMD EPYC).", "PBEsol single point of a slab, in VASP, 4 runs (48 atoms): 696 to 1,644 s each on 32 vCPUs (AMD EPYC, Intel Xeon).", "PBEsol single point of a partly opened cut, in VASP, 2 runs (48 atoms): 617 to 1,148 s each on 32 vCPUs (Intel Xeon).", "RPBE relaxation of the crystal, in VASP (2 atoms): 20 s on 16 vCPUs (AMD EPYC).", "RPBE single point of the closed cell, in VASP, 2 runs (48 atoms): 833 to 1,259 s each on 32 vCPUs (AMD EPYC, Intel Xeon).", "RPBE single point of a slab, in VASP, 4 runs (48 atoms): 922 to 1,765 s each on 32 vCPUs (AMD EPYC, Intel Xeon).", "RPBE single point of a partly opened cut, in VASP, 2 runs (48 atoms): 990 to 1,988 s each on 32 vCPUs (AMD EPYC).", "r²SCAN+rVV10 single point of the closed cell, in VASP, 2 runs (48 atoms): 923 to 1,690 s each on 32 vCPUs (AMD EPYC).", "r²SCAN+rVV10 single point of a slab, in VASP, 4 runs (48 atoms): 1,050 to 3,103 s each on 32 vCPUs (AMD EPYC).", "r²SCAN+rVV10 single point of a partly opened cut, in VASP, 2 runs (48 atoms): 1,867 to 2,605 s each on 32 vCPUs (AMD EPYC, Intel Xeon).", "r²SCAN relaxation of the crystal with its guest, in VASP, 4 runs (48 atoms): 3,522 to 6,581 s each on 32 vCPUs (AMD EPYC, Intel Xeon)."]}